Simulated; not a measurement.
{"series": "Ag clusters on α-cristobalite SiO₂(101) with 4.9 F per nm²", "what_changes": "the number of atoms", "about": "These values are gathered from the members' own records, and the series may have further members that aren't given here. A pair of members is compared in the methods that have both. The methods disagree on it if two put it in opposite orders, each by more than any stated margin, and it's otherwise too close to tell if one is within that margin. Signs are counted likewise. A percentage is null where the mean size is within the margin. Agreement between methods doesn't show that they're right.", "quantities": [{"quantity": "heaped less flat, for the whole cluster (positive if flat is lower), in eV", "methods_and_checks": ["Slab DFT in our DFT code, on the lowest flat and heaped clusters that a search with learned potentials and DFT found. Each semilocal method relaxed those, and any hybrid's or VASP's values are single points. A positive binding is a gain. One that breaks or much stretches a bond of the slab counts as reacted, and is used only where no other was found, or where most clusters react. A cluster is heaped if an atom sits on top of others, or stands over 1.2 Å above one and clearly further from the slab, so an upright one counts. Any other is called flat, and can be tilted, puckered or even three-dimensional. Either may be a saddle. This method missed our own marks against measurements. In r²SCAN+rVV10, dimers' binding on metals had a median error of 47% (0.09 eV; always guessing the measured median gives 34%), too strong in 6 of 14, with the right sign in 10 of 11 changes over 0.1 eV. Lone atoms' binding, nearly all on metals, had a median error of 26% (0.53 eV; always guessing the measured median gives 15%), too strong in 21 of 26, with the right sign in 48 of 62 changes over 0.1 eV. Whether the flat cluster of six is the lower gave the observed wetting in 50 of 59 pairs, and wrongly said 'wets' in 9 and 'does not wet' in 0, while guessing that metals alone are wetted gets 50. No nitride, silica or passivated face was among these. The search can miss a form's lowest cluster, and the slab, its mesh or a sheet's cell can be too small. A search of twice the effort from another seed, on 25 random pairs whose surface mostly stays intact, ended over 0.1 eV lower for 8 of 129 structures and as much higher for 1 (by at most 1.2 eV, or 11% of that one's binding against free atoms). It found 6 forms that the first hadn't, and missed 3. With a denser mesh (and a metal one layer thicker) or a wider sheet, the binding per atom of 12 clusters of four against free atoms moved by at most 0.09 eV (2%). Heaped less flat moved by at most 0.11 eV (10% of its mean size), but for one case whose new search missed the lowest heap, by 2.0 eV."], "members": [{"member": "2 atoms", "r²SCAN+rVV10": 0.0, "PBEsol": -0.01, "HSE06+D3(BJ)": 0.01}, {"member": "3 atoms", "r²SCAN+rVV10": 0.03, "PBEsol": -0.01, "rev-vdW-DF2": 0.02}, {"member": "4 atoms", "r²SCAN+rVV10": 0.03, "PBEsol": -0.01, "rev-vdW-DF2": 0.02, "HSE06+D3(BJ)": 0.03}, {"member": "5 atoms", "note": "Its own record lists doubts.", "r²SCAN+rVV10": 0.05, "PBEsol": -0.02, "rev-vdW-DF2": 0.05}, {"member": "6 atoms", "note": "Its own record lists doubts.", "r²SCAN+rVV10": 0.16, "rev-vdW-DF2": 0.2, "HSE06+D3(BJ)": 0.21}], "agreement": {"margin": 0.05, "all methods": {"on_each_member's_sign": {"agree": 1, "disagree": 0, "too_close_to_tell": 4}, "on_each_pair's_order": {"agree": 4, "disagree": 0, "too_close_to_tell": 6}}, "PBEsol against r²SCAN+rVV10": {"on_each_member's_sign": {"agree": 0, "disagree": 0, "too_close_to_tell": 4}, "on_each_pair's_order": {"agree": 0, "disagree": 0, "too_close_to_tell": 6}, "mean_difference": -0.04, "mean_absolute_difference_as_percent_of_the_mean_size": null, "mean_absolute_difference_in_changes_between_members_as_percent_of_their_mean_size": null}, "rev-vdW-DF2 against r²SCAN+rVV10": {"on_each_member's_sign": {"agree": 1, "disagree": 0, "too_close_to_tell": 3}, "on_each_pair's_order": {"agree": 3, "disagree": 0, "too_close_to_tell": 3}, "mean_difference": 0.005, "mean_absolute_difference_as_percent_of_the_mean_size": 22.2, "mean_absolute_difference_in_changes_between_members_as_percent_of_their_mean_size": 39.0}, "HSE06+D3(BJ) against r²SCAN+rVV10": {"on_each_member's_sign": {"agree": 1, "disagree": 0, "too_close_to_tell": 2}, "on_each_pair's_order": {"agree": 2, "disagree": 0, "too_close_to_tell": 1}, "mean_difference": 0.02, "mean_absolute_difference_as_percent_of_the_mean_size": 31.6, "mean_absolute_difference_in_changes_between_members_as_percent_of_their_mean_size": 31.2}}}, {"quantity": "binding of the last atom, against a lone adatom, in eV", "methods_and_checks": ["Slab DFT in our DFT code, on the lowest flat and heaped clusters that a search with learned potentials and DFT found. Each semilocal method relaxed those, and any hybrid's or VASP's values are single points. A positive binding is a gain. One that breaks or much stretches a bond of the slab counts as reacted, and is used only where no other was found, or where most clusters react. A cluster is heaped if an atom sits on top of others, or stands over 1.2 Å above one and clearly further from the slab, so an upright one counts. Any other is called flat, and can be tilted, puckered or even three-dimensional. Either may be a saddle. This method missed our own marks against measurements. In r²SCAN+rVV10, dimers' binding on metals had a median error of 47% (0.09 eV; always guessing the measured median gives 34%), too strong in 6 of 14, with the right sign in 10 of 11 changes over 0.1 eV. Lone atoms' binding, nearly all on metals, had a median error of 26% (0.53 eV; always guessing the measured median gives 15%), too strong in 21 of 26, with the right sign in 48 of 62 changes over 0.1 eV. Whether the flat cluster of six is the lower gave the observed wetting in 50 of 59 pairs, and wrongly said 'wets' in 9 and 'does not wet' in 0, while guessing that metals alone are wetted gets 50. No nitride, silica or passivated face was among these. The search can miss a form's lowest cluster, and the slab, its mesh or a sheet's cell can be too small. A search of twice the effort from another seed, on 25 random pairs whose surface mostly stays intact, ended over 0.1 eV lower for 8 of 129 structures and as much higher for 1 (by at most 1.2 eV, or 11% of that one's binding against free atoms). It found 6 forms that the first hadn't, and missed 3. With a denser mesh (and a metal one layer thicker) or a wider sheet, the binding per atom of 12 clusters of four against free atoms moved by at most 0.09 eV (2%). Heaped less flat moved by at most 0.11 eV (10% of its mean size), but for one case whose new search missed the lowest heap, by 2.0 eV."], "members": [{"member": "2 atoms", "r²SCAN+rVV10": 1.77, "PBEsol": 1.99, "rev-vdW-DF2": 1.75, "HSE06+D3(BJ)": 1.5}, {"member": "3 atoms", "r²SCAN+rVV10": 0.97, "PBEsol": 1.1, "rev-vdW-DF2": 0.81}, {"member": "4 atoms", "r²SCAN+rVV10": 2.07, "PBEsol": 2.27, "rev-vdW-DF2": 1.96}, {"member": "5 atoms", "note": "Its own record lists doubts.", "r²SCAN+rVV10": 1.68, "PBEsol": 1.82, "rev-vdW-DF2": 1.56}, {"member": "6 atoms", "note": "Its own record lists doubts.", "r²SCAN+rVV10": 2.31, "PBEsol": 2.52, "rev-vdW-DF2": 2.21}], "agreement": {"margin": 0.05, "all methods": {"on_each_member's_sign": {"agree": 5, "disagree": 0}, "on_each_pair's_order": {"agree": 10, "disagree": 0}}, "PBEsol against r²SCAN+rVV10": {"on_each_member's_sign": {"agree": 5, "disagree": 0}, "on_each_pair's_order": {"agree": 10, "disagree": 0}, "mean_difference": 0.18, "mean_absolute_difference_as_percent_of_the_mean_size": 10.2, "mean_absolute_difference_in_changes_between_members_as_percent_of_their_mean_size": 8.1}, "rev-vdW-DF2 against r²SCAN+rVV10": {"on_each_member's_sign": {"agree": 5, "disagree": 0}, "on_each_pair's_order": {"agree": 10, "disagree": 0}, "mean_difference": -0.102, "mean_absolute_difference_as_percent_of_the_mean_size": 5.8, "mean_absolute_difference_in_changes_between_members_as_percent_of_their_mean_size": 9.8}}}, {"quantity": "energy per atom over the bulk metal, in eV", "methods_and_checks": ["Slab DFT in our DFT code, on the lowest flat and heaped clusters that a search with learned potentials and DFT found. Each semilocal method relaxed those, and any hybrid's or VASP's values are single points. A positive binding is a gain. One that breaks or much stretches a bond of the slab counts as reacted, and is used only where no other was found, or where most clusters react. A cluster is heaped if an atom sits on top of others, or stands over 1.2 Å above one and clearly further from the slab, so an upright one counts. Any other is called flat, and can be tilted, puckered or even three-dimensional. Either may be a saddle. This method missed our own marks against measurements. In r²SCAN+rVV10, dimers' binding on metals had a median error of 47% (0.09 eV; always guessing the measured median gives 34%), too strong in 6 of 14, with the right sign in 10 of 11 changes over 0.1 eV. Lone atoms' binding, nearly all on metals, had a median error of 26% (0.53 eV; always guessing the measured median gives 15%), too strong in 21 of 26, with the right sign in 48 of 62 changes over 0.1 eV. Whether the flat cluster of six is the lower gave the observed wetting in 50 of 59 pairs, and wrongly said 'wets' in 9 and 'does not wet' in 0, while guessing that metals alone are wetted gets 50. No nitride, silica or passivated face was among these. The search can miss a form's lowest cluster, and the slab, its mesh or a sheet's cell can be too small. A search of twice the effort from another seed, on 25 random pairs whose surface mostly stays intact, ended over 0.1 eV lower for 8 of 129 structures and as much higher for 1 (by at most 1.2 eV, or 11% of that one's binding against free atoms). It found 6 forms that the first hadn't, and missed 3. With a denser mesh (and a metal one layer thicker) or a wider sheet, the binding per atom of 12 clusters of four against free atoms moved by at most 0.09 eV (2%). Heaped less flat moved by at most 0.11 eV (10% of its mean size), but for one case whose new search missed the lowest heap, by 2.0 eV."], "members": [{"member": "2 atoms", "r²SCAN+rVV10": 2.04, "PBEsol": 2.04, "rev-vdW-DF2": 1.74}, {"member": "3 atoms", "r²SCAN+rVV10": 2.01, "PBEsol": 2.0, "rev-vdW-DF2": 1.76}, {"member": "4 atoms", "r²SCAN+rVV10": 1.73, "PBEsol": 1.69, "rev-vdW-DF2": 1.48}, {"member": "5 atoms", "note": "Its own record lists doubts.", "r²SCAN+rVV10": 1.63, "PBEsol": 1.6, "rev-vdW-DF2": 1.4}, {"member": "6 atoms", "note": "Its own record lists doubts.", "r²SCAN+rVV10": 1.46, "PBEsol": 1.42, "rev-vdW-DF2": 1.23}], "agreement": {"margin": 0.04, "all methods": {"on_each_member's_sign": {"agree": 5, "disagree": 0}, "on_each_pair's_order": {"agree": 9, "disagree": 0, "too_close_to_tell": 1}}, "PBEsol against r²SCAN+rVV10": {"on_each_member's_sign": {"agree": 5, "disagree": 0}, "on_each_pair's_order": {"agree": 9, "disagree": 0, "too_close_to_tell": 1}, "mean_difference": -0.024, "mean_absolute_difference_as_percent_of_the_mean_size": 1.4, "mean_absolute_difference_in_changes_between_members_as_percent_of_their_mean_size": 7.1}, "rev-vdW-DF2 against r²SCAN+rVV10": {"on_each_member's_sign": {"agree": 5, "disagree": 0}, "on_each_pair's_order": {"agree": 9, "disagree": 0, "too_close_to_tell": 1}, "mean_difference": -0.252, "mean_absolute_difference_as_percent_of_the_mean_size": 14.2, "mean_absolute_difference_in_changes_between_members_as_percent_of_their_mean_size": 10.4}}}]}